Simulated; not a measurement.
{"step": "CN* → C* + N*", "face": "CoSi(100)", "method": "r²SCAN+rVV10 single points in two plane-wave PAW programs, our DFT code and VASP 6.6.1 (at 600 eV, mostly on its GW or hard potentials, with real-space projectors and from a rough start in RPBE), on a saddle and the minima on its two sides, as rev-vdW-DF2 made them from a learned potential's path. They share the slab of 96 atoms, the k-mesh and the smearing. Both values are without spin, so that they can be compared. rev-vdW-DF2 found no moment at the saddle, though r²SCAN may have a lower, magnetic state. The minima needn't be the lowest states of the reactants and products, and a star marks what is adsorbed. This tests the programs, and says nothing of the functional's own error.", "bonded": {"before": "C to 2 Co and 1 Si; N to 1 Co and 1 Si", "top": "C to 2 Co and 2 Si; N to 1 Co and 2 Si", "after": "C to 2 Co and 2 Si; N to 1 Co and 2 Si"}, "top_above_the_minimum_before_it_eV": {"our DFT code": 2.108, "VASP": 2.114, "difference": "0.006 eV, 0.3% of their mean size"}, "top_above_the_minimum_after_it_eV": {"our DFT code": 0.581, "VASP": 0.573, "difference": "0.008 eV, 1.4% of their mean size"}, "run_times": ["r²SCAN+rVV10 single point on a slab in our DFT code, with a search for lower electronic states, 3 runs (98 atoms): 126 to 221 s each on 16 vCPUs (AMD EPYC)."]}